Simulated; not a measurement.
{"material": "amorphous Si₈₁Sr₁₉ oxide", "family": "silicate, aluminate and oxynitride glasses", "design": {"Al": 0, "Mg": 0, "Sr": 19, "La": 0, "Y": 0, "Sc": 0, "Ta": 0, "Ti": 0, "nitrogen": 0}, "nominal_atomic_percent": {"Si": 28.83, "Sr": 6.76, "O": 64.41}, "method": "One small cell of this glass, which a learned potential quenched from the melt. r²SCAN in the DFT code relaxed the atoms without spin, in a cell whose volume the potential had set, and HSE06 was run on the result. A gap lies between a cell's highest filled and lowest empty levels at Γ, so tail and defect states count. The formation energy is from the elements' crystals and O₂ and N₂ molecules, with no correction. The quench is many orders of magnitude faster than any real melt's, and the glass has no hydrogen or pores, so a deposited film may be denser or lighter. This composition may crystallise or unmix when it is really melted.", "check_against_measurements": "None of these values has been checked against measurements.", "atoms_in_the_cell": {"O": 52, "Si": 23, "Sr": 6}, "shows_crystalline_order": false, "formation_energy_ev_per_atom": -3.006, "r2scan_gap_ev": 4.314, "hse06_gap_ev": 5.37, "relaxation": {"converged": true, "steps": 6, "energy_change_ev": -0.103, "largest_force_left_ev_per_angstrom": 0.043}, "structure_from_the_learned_potential": {"cubic_cell_side_angstrom": 10.717, "positions_angstrom": {"O": [[6.817, 0.394, 10.221], [3.967, 4.807, 2.421], [9.814, 6.349, 5.09], [7.085, 6.467, 4.981], [8.001, 1.756, 3.718], [3.563, 2.04, 7.021], [6.792, 10.663, 5.216], [0.098, 6.911, 1.481], [9.237, 6.581, 8.783], [8.679, 8.5, 1.063], [10.226, 9.011, 8.412], [4.36, 7.125, 5.199], [0.922, 7.215, 9.745], [8.548, 5.877, 0.426], [1.57, 7.583, 5.026], [3.532, 2.715, 3.944], [10.084, 9.777, 2.966], [7.381, 2.677, 0.735], [5.601, 5.93, 7.098], [2.662, 5.161, 4.655], [5.188, 4.641, 4.837], [1.342, 1.021, 5.979], [7.596, 2.907, 6.088], [6.183, 0.759, 7.743], [7.381, 10.092, 2.686], [1.009, 2.16, 10.06], [4.574, 1.891, 9.662], [2.954, 10.103, 7.32], [5.472, 1.064, 3.257], [3.018, 0.632, 2.326], [4.383, 5.034, 9.123], [4.643, 9.956, 9.316], [7.919, 9.464, 7.248], [0.552, 6.872, 7.226], [5.383, 9.189, 6.867], [1.823, 8.906, 0.904], [9.741, 0.509, 6.925], [10.148, 8.847, 5.833], [9.052, 1.779, 9.508], [7.514, 4.5, 9.097], [5.198, 6.855, 1.49], [10.119, 4.25, 9.688], [3.518, 0.277, 4.891], [6.072, 7.077, 9.503], [8.969, 0.4, 0.914], [10.063, 2.519, 5.175], [8.54, 6.669, 2.866], [3.033, 7.268, 3.038], [3.811, 7.615, 8.225], [0.164, 2.715, 7.715], [2.591, 6.325, 0.723], [8.492, 4.344, 4.039]], "Si": [[9.199, 6.981, 1.445], [8.493, 2.891, 4.806], [5.603, 6.098, 5.509], [4.972, 6.434, 8.569], [6.607, 10.23, 6.735], [1.374, 7.421, 0.554], [10.395, 2.671, 9.32], [8.469, 5.923, 4.278], [0.115, 7.376, 5.768], [3.745, 6.362, 1.854], [10.668, 1.726, 6.426], [9.511, 9.66, 7.101], [4.153, 9.158, 7.908], [5.522, 0.679, 9.264], [10.582, 7.423, 8.583], [3.888, 1.174, 3.543], [2.901, 6.772, 4.575], [3.855, 4.266, 3.957], [2.908, 0.759, 6.352], [8.044, 1.433, 0.059], [8.888, 9.918, 1.983], [6.929, 0.566, 3.73], [8.81, 5.245, 9.608]], "Sr": [[6.102, 4.651, 0.365], [1.603, 9.585, 3.319], [2.659, 3.454, 8.766], [5.971, 3.392, 7.549], [2.453, 0.347, 0.038], [6.24, 8.678, 0.434]]}}, "structure_relaxed_by_dft": {"cubic_cell_side_angstrom": 10.717, "positions_angstrom": {"O": [[6.826, 0.365, 10.217], [3.951, 4.821, 2.416], [9.817, 6.332, 5.107], [7.085, 6.429, 4.978], [8.012, 1.773, 3.71], [3.551, 2.084, 7.005], [6.789, 10.705, 5.212], [0.112, 6.967, 1.51], [9.22, 6.576, 8.784], [8.679, 8.502, 1.082], [10.196, 9.01, 8.418], [4.348, 7.082, 5.187], [0.908, 7.252, 9.756], [8.587, 5.886, 0.442], [1.565, 7.565, 5.033], [3.534, 2.709, 3.927], [10.085, 9.777, 2.987], [7.354, 2.621, 0.782], [5.625, 5.901, 7.092], [2.643, 5.147, 4.648], [5.176, 4.626, 4.813], [1.337, 1.01, 6.003], [7.616, 2.941, 6.086], [6.166, 0.741, 7.742], [7.395, 10.113, 2.689], [1.011, 2.167, 10.027], [4.576, 1.847, 9.67], [2.977, 10.128, 7.329], [5.475, 1.078, 3.241], [3.026, 0.608, 2.344], [4.402, 5.047, 9.133], [4.662, 9.918, 9.31], [7.905, 9.446, 7.226], [0.551, 6.868, 7.248], [5.38, 9.187, 6.832], [1.83, 8.939, 0.906], [9.715, 0.5, 6.912], [10.149, 8.831, 5.847], [9.029, 1.809, 9.525], [7.497, 4.515, 9.169], [5.168, 6.862, 1.448], [10.123, 4.252, 9.672], [3.531, 0.298, 4.907], [6.092, 7.12, 9.449], [9.003, 0.392, 0.913], [10.069, 2.499, 5.154], [8.541, 6.68, 2.878], [3.013, 7.265, 3.033], [3.816, 7.604, 8.186], [0.117, 2.708, 7.704], [2.575, 6.346, 0.714], [8.514, 4.335, 4.019]], "Si": [[9.215, 6.991, 1.461], [8.504, 2.893, 4.803], [5.603, 6.065, 5.502], [4.996, 6.434, 8.558], [6.599, 10.238, 6.716], [1.376, 7.454, 0.568], [10.381, 2.67, 9.315], [8.476, 5.911, 4.282], [0.113, 7.365, 5.786], [3.735, 6.372, 1.84], [10.657, 1.718, 6.424], [9.496, 9.654, 7.1], [4.162, 9.151, 7.891], [5.528, 0.648, 9.269], [10.56, 7.43, 8.599], [3.895, 1.165, 3.547], [2.886, 6.751, 4.562], [3.838, 4.256, 3.945], [2.913, 0.788, 6.362], [8.044, 1.415, 0.074], [8.898, 9.917, 1.996], [6.937, 0.588, 3.716], [8.812, 5.242, 9.627]], "Sr": [[6.129, 4.625, 0.438], [1.593, 9.595, 3.317], [2.638, 3.505, 8.727], [6.017, 3.364, 7.601], [2.454, 0.401, 0.033], [6.263, 8.663, 0.395]]}}, "run_times": ["a learned potential's quench at 7 K/ps in LAMMPS, 4 melts to a run, 4 runs (399 atoms): 4,947 to 5,029 s each on 4 vCPUs (AMD EPYC).", "a learned potential's quench of 6 small cells in LAMMPS (79 atoms): 278 s on 4 vCPUs (AMD EPYC).", "r²SCAN relaxation, 6 runs (79 to 81 atoms): 33 to 74 s each on 16 vCPUs (AMD EPYC, Intel Xeon).", "r²SCAN single point, 6 runs (79 to 81 atoms): 6 to 11 s each on 16 vCPUs (AMD EPYC, Intel Xeon).", "HSE06 single point, 6 runs (79 to 81 atoms): 20 to 70 s each on 16 vCPUs (AMD EPYC, Intel Xeon)."]}